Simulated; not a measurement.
{"material": "P6₃/mmc Ru(0001) on Fm-3m KBr(100)", "family": "metals on semiconductors and insulators", "design": {"substrate": "KBr", "film": "Ru", "fit": 1}, "method": "One abrupt interface between two stoichiometric slabs in vacuum, at 0 K, with the film strained to the substrate. Indices are on the axes of each space group's standard setting. Each crystal was relaxed beforehand in r²SCAN+rVV10 in VASP. The learned potential PET-MAD ranked its faces and endings, and with D3 chose the arrangement, and but for magnetic metals and some other magnets set the film's thinning and inner displacements and each slab's far face, which DFT holds as they are. r²SCAN+rVV10 in our DFT code (PAW, 480 eV, dipole correction) relaxed up to 6 Å on each side of the interface, and the same atoms of each slab alone, for up to three pairs of endings. The values are those of the pair with the highest work of separation less the cost of its two cuts, which is the potential's less what the bare slabs gain in DFT. Band edges are those of the unstrained bulk crystals in HSE06, plus any spin–orbit shift from r²SCAN in VASP, lined up by the atoms' potentials in each slab's middle, and followed to the interface along any field there.", "check_against_measurements": {"summary": "The barriers were compared with published measurements on 249 pairs, whatever face was measured and with a pair's two barriers related by its measured gap, and were 0.45 eV off for electrons and 0.53 for holes (root mean square), with the largest misses on wide gaps. Their differences between two substrates under one metal beat predicting none, though for electrons only narrowly without the gaps of over 5 eV, but those between two metals on one substrate didn't: they were 0.44 eV off against 0.38, though 70% of those measured at 0.2 eV or more had the right sign. The works were compared with those of 62 pairs, mostly from liquid drops on ceramics or glass and then raised by 28% (the median by which the solid metals' calculated surface energies exceed their liquids' measured surface tensions), and were 0.76 J/m² too high on average, most of all on nitrides, SiC and diamond, and their differences were worse than predicting none (1.04 against 0.54 J/m²). The dipole is unchecked. Where two metals' barriers were calculated to differ by 0.65 eV or more, the measured difference was typically a third of that, so a ranking of metals is the calculation's, and may not hold in real contacts. The 25 electron barriers that were calculated at 0.6 eV or less, with 1.5 eV or more for holes, were 0.5 eV too low on average. About a fifth of the library was added after this comparison: most of its magnets, ordered alloys and semimetals, every crystal of over 24 atoms, and those with Pr, Nd or a noble gas. Eleven electron barriers with those metals, seven of them Cr's, were then 0.77 eV off, or 0.43 without Cr on BN, which was 2.2 eV too low. Three more were stopped unfinished.", "properties": {"electron barrier": {"bar": "missed, with an error in a change of substrate of 0.63 eV, against a bar of 0.40 and 1.31 for predicting no change", "least_change_taken_as_resolved": "0.65 eV"}, "hole barrier": {"bar": "missed, with an error in a change of substrate of 0.80 eV, against a bar of 0.40 and 1.71 for predicting no change", "least_change_taken_as_resolved": "0.8 eV"}}, "failed": {"a barrier's change between two metals on one substrate": "an error of 0.44 eV, against a bar of 0.40 and 0.38 for predicting no change", "work of separation": "an error in a change of 1.04 J/m², against a bar of 0.45 and 0.54 for predicting no change"}}, "known_limit": "Against measurements of liquid metals on crystals with a gap, this method's works of separation did worse than predicting no change. They are those of ideal, clean faces, and can be many times the measured ones, above all on diamond, SiC and nitrides. Our DFT code often warns that a k-mesh, which is shifted off Γ, lacks the crystal's symmetry. For 107 bulk crystals with that warning, the HSE06 gaps were within 0.1 eV of VASP's. Its effect on the slabs is untested.", "warnings": ["Nothing tests how far the two crystals would react in time, or whether this interface could be grown. Other faces, endings or oxygen contents can give very different values."], "substrate": {"formula": "KBr", "space_group": "Fm-3m", "lattice_lengths_A": [6.545, 6.545, 6.545], "face": "(100)", "cells_in_the_ending": 1, "outer_planes_before_relaxing": "KBr, KBr at 3.3 Å", "on_the_relaxed_bare_face": "each element's outermost atom lies at a depth of 0.0 Å for Br and 0.0 Å for K", "hse06_gap_eV": 5.52, "r2scan_rvv10_gap_without_spin_orbit_coupling_eV": 5.05, "spin_orbit_coupling_included": true, "bare_ionisation_energy_eV": 6.48, "bare_electron_affinity_eV": 0.97}, "film": {"formula": "Ru", "space_group": "P6_3/mmc", "lattice_lengths_A": [2.699, 2.699, 4.267], "face": "(0001)", "cells_in_the_ending": 1, "outer_planes_before_relaxing": "Ru, Ru at 2.1 Å", "note": "The lattice lengths are the unstrained crystal's, and the bare levels the strained film's.", "bare_work_function_eV": 5.11}, "fit": "10 cells of Ru(0001) on 3 of KBr(100), with [1-100] along [011], in 64.3 Å² and 96 atoms; the film is strained by +2.9% and −1.0% in the plane and −0.2% along its normal", "values": {"electron_barrier_eV": 1.81, "hole_barrier_eV": 3.71, "work_of_separation_J_per_m2": 0.51, "shortest_distance_across_A": 2.84, "interface_dipole_eV": 2.33}, "standard_errors": {}, "definitions": {"electron_barrier_eV": "The substrate's conduction edge less the Fermi level.", "hole_barrier_eV": "The Fermi level less the substrate's valence edge.", "work_of_separation_J_per_m2": "The energy to part the interface into two relaxed slabs, with the film still strained.", "shortest_distance_across_A": "The shortest distance between an atom of the substrate and one of the film.", "interface_dipole_eV": "How far joining raises the film's levels against the substrate's, from where a common vacuum level puts them."}, "search": ["the learned potential PET-MAD, with D3's dispersion, relaxed 32 placings, and has a work of separation of 0.58 J/m² for this one", "KBr ends, before relaxing and in one cell of its face, in KBr, KBr at 3.3 Å", "Ru ends, before relaxing and in one cell of its face, in Ru, Ru at 2.1 Å"], "other_endings": [], "bonding": "shortest distance across 2.84 Å (Ru–Br, the film's atom first); contacts within 1.17 times their covalent radii and 0.7 Å of both atoms' shortest: Ru–Br 3.1 per nm² at 2.84 Å, Ru–K 12.4 per nm² at 3.22–3.92 Å", "structure": {"cell_A": [[4.628, 0.0, 0.0], [0.0, 13.885, 0.0], [0.0, 0.0, 43.2]], "symbols": "K Br K Br K Br K Br K Br K Br K Br K Br K Br K Br K Br K Br K Br K Br K Br K Br K Br K Br Ru Ru Ru Ru Ru Ru Ru Ru Ru Ru Ru Ru Ru Ru Ru Ru Ru Ru Ru Ru Ru Ru Ru Ru Ru Ru Ru Ru Ru Ru Ru Ru Ru Ru Ru Ru Ru Ru Ru Ru Ru Ru Ru Ru Ru Ru Ru Ru Ru Ru Ru Ru Ru Ru Ru Ru Ru Ru Ru Ru", "substrate_atoms": 36, "positions_from_the_learned_potential_A": [[2.32, 2.31, 6.68], [4.63, 4.63, 6.66], [0.01, 0.01, 9.93], [2.31, 2.31, 9.94], [2.31, 2.31, 13.21], [4.63, -0.0, 13.21], [0.0, 0.0, 16.49], [2.31, 2.31, 16.49], [2.3, 2.33, 19.76], [4.61, 4.61, 19.76], [4.6, 13.88, 23.02], [2.28, 2.42, 23.26], [2.32, 6.94, 6.68], [4.63, 9.25, 6.66], [0.01, 4.64, 9.93], [2.31, 6.94, 9.94], [2.31, 6.94, 13.21], [4.63, 4.63, 13.21], [-0.0, 4.63, 16.49], [2.31, 6.94, 16.49], [2.3, 6.94, 19.68], [4.61, 9.28, 19.76], [4.59, 4.71, 22.98], [2.27, 6.94, 22.87], [2.32, 11.57, 6.68], [4.63, 13.88, 6.66], [0.01, 9.26, 9.93], [2.31, 11.57, 9.94], [2.31, 11.57, 13.21], [-0.0, 9.26, 13.21], [-0.0, 9.26, 16.49], [2.31, 11.57, 16.49], [2.3, 11.56, 19.76], [4.61, 0.0, 19.81], [4.59, 9.18, 22.98], [2.29, 11.48, 23.26], [0.71, 0.03, 36.54], [4.59, 1.42, 34.49], [0.72, 0.03, 32.35], [4.59, 1.42, 30.25], [0.72, 0.03, 28.13], [4.6, 1.39, 26.08], [0.71, 2.8, 36.54], [4.59, 4.19, 34.49], [0.72, 2.8, 32.35], [4.59, 4.19, 30.24], [0.74, 2.8, 28.1], [4.61, 4.23, 26.09], [3.03, 1.42, 36.54], [2.28, 2.8, 34.49], [3.03, 1.42, 32.35], [2.28, 2.81, 30.25], [3.03, 1.43, 28.1], [2.28, 2.78, 25.97], [0.71, 5.58, 36.54], [4.59, 6.97, 34.49], [0.72, 5.58, 32.35], [4.6, 6.97, 30.25], [0.73, 5.58, 28.12], [4.6, 6.97, 26.08], [3.03, 4.19, 36.54], [2.28, 5.58, 34.49], [3.03, 4.19, 32.35], [2.28, 5.58, 30.25], [3.02, 4.18, 28.08], [2.29, 5.6, 26.05], [0.71, 8.36, 36.54], [4.59, 9.75, 34.49], [0.72, 8.36, 32.35], [4.59, 9.75, 30.25], [0.73, 8.35, 28.12], [4.61, 9.71, 26.09], [3.03, 6.97, 36.54], [2.28, 8.36, 34.49], [3.03, 6.97, 32.35], [2.28, 8.36, 30.25], [3.04, 6.97, 28.12], [2.29, 8.34, 26.05], [0.71, 11.14, 36.54], [4.59, 12.52, 34.49], [0.72, 11.13, 32.35], [4.59, 12.51, 30.25], [0.74, 11.13, 28.1], [4.6, 12.55, 26.08], [3.03, 9.75, 36.54], [2.28, 11.14, 34.49], [3.03, 9.75, 32.35], [2.28, 11.13, 30.25], [3.02, 9.76, 28.08], [2.28, 11.15, 25.96], [3.03, 12.52, 36.54], [2.28, 0.03, 34.49], [3.03, 12.52, 32.35], [2.29, 0.03, 30.25], [3.03, 12.5, 28.1], [2.29, 0.02, 26.07]], "relaxed_positions_A": [[2.32, 2.31, 6.68], [4.63, 4.63, 6.66], [0.01, 0.01, 9.93], [2.31, 2.31, 9.94], [2.31, 2.31, 13.21], [4.63, 0.0, 13.21], [0.0, 0.0, 16.49], [2.31, 2.31, 16.49], [2.3, 2.33, 19.79], [4.61, 4.61, 19.72], [4.59, 13.89, 22.96], [2.28, 2.38, 23.2], [2.32, 6.94, 6.68], [4.63, 9.25, 6.66], [0.01, 4.64, 9.93], [2.31, 6.94, 9.94], [2.31, 6.94, 13.21], [4.63, 4.63, 13.21], [0.0, 4.63, 16.49], [2.31, 6.94, 16.49], [2.3, 6.94, 19.73], [4.61, 9.27, 19.72], [4.59, 4.68, 22.94], [2.27, 6.94, 22.96], [2.32, 11.57, 6.68], [4.63, 13.88, 6.66], [0.01, 9.26, 9.93], [2.31, 11.57, 9.94], [2.31, 11.57, 13.21], [0.0, 9.26, 13.21], [0.0, 9.26, 16.49], [2.31, 11.57, 16.49], [2.3, 11.56, 19.79], [4.61, 0.0, 19.76], [4.59, 9.2, 22.94], [2.28, 11.51, 23.2], [0.72, 0.03, 36.56], [4.6, 1.41, 34.52], [0.73, 0.02, 32.38], [4.6, 1.42, 30.24], [0.74, 0.03, 28.14], [4.61, 1.39, 26.12], [0.72, 2.8, 36.56], [4.6, 4.19, 34.52], [0.73, 2.8, 32.38], [4.6, 4.19, 30.24], [0.74, 2.81, 28.13], [4.62, 4.21, 26.13], [3.04, 1.41, 36.56], [2.29, 2.8, 34.52], [3.04, 1.41, 32.38], [2.29, 2.8, 30.24], [3.04, 1.42, 28.11], [2.29, 2.79, 26.01], [0.72, 5.58, 36.56], [4.6, 6.97, 34.52], [0.73, 5.58, 32.38], [4.6, 6.97, 30.24], [0.74, 5.58, 28.14], [4.62, 6.97, 26.11], [3.04, 4.19, 36.56], [2.29, 5.58, 34.52], [3.04, 4.19, 32.38], [2.3, 5.58, 30.25], [3.04, 4.19, 28.1], [2.3, 5.59, 26.07], [0.72, 8.36, 36.56], [4.6, 9.74, 34.52], [0.73, 8.36, 32.38], [4.6, 9.75, 30.24], [0.74, 8.36, 28.14], [4.62, 9.72, 26.13], [3.04, 6.97, 36.56], [2.29, 8.36, 34.52], [3.04, 6.97, 32.38], [2.3, 8.36, 30.25], [3.05, 6.97, 28.12], [2.3, 8.34, 26.08], [0.72, 11.13, 36.56], [4.6, 12.52, 34.52], [0.73, 11.13, 32.38], [4.6, 12.51, 30.24], [0.74, 11.13, 28.13], [4.61, 12.55, 26.12], [3.04, 9.74, 36.56], [2.29, 11.13, 34.52], [3.04, 9.74, 32.38], [2.29, 11.13, 30.24], [3.04, 9.75, 28.1], [2.29, 11.14, 26.01], [3.04, 12.52, 36.56], [2.29, 0.03, 34.52], [3.04, 12.52, 32.38], [2.3, 0.02, 30.25], [3.04, 12.52, 28.11], [2.3, 0.02, 26.1]], "largest_force_eV_per_A": 0.051}, "run_times": ["structure search with the learned potential PET-MAD and D3 (96 atoms): 69 s on 16 vCPUs (AMD EPYC).", "r²SCAN+rVV10 potentials and edges of a bulk crystal in our DFT code (2 atoms): 4 s on 16 vCPUs (AMD EPYC).", "HSE06 band edges of a bulk crystal in our DFT code (2 atoms): 13 s on 16 vCPUs (Intel Xeon).", "r²SCAN+rVV10 relaxation of a slab in our DFT code, 3 runs (36 to 96 atoms): 26 to 261 s each on 16 vCPUs (Intel Xeon).", "r²SCAN+rVV10 single point of a slab in our DFT code, 3 runs (36 to 96 atoms): 51 to 206 s each on 16 vCPUs (Intel Xeon)."]}